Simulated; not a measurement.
{"formula": "La3Ni2Si2", "space_group": "Immm", "property": "Bader charges", "method": {"name": "r²SCAN, with Bader's analysis of the density", "program": "our DFT code", "known_error": "In our tests on over 100 crystals, our DFT code's and VASP's mean charges of an element differed by 0.01 e in the median, and by about 0.3 e at most, in perchlorates, where our DFT code's match a calculation with all the electrons."}, "notes": ["Sites are numbered by element in the order of the structure's list, and are given only where an element's atoms differ by 0.05 e or more.", "A Bader charge is not an oxidation state: in a salt it's usually smaller, and in an alloy it also counts how the atoms share the space.", "Our own script averages the atoms' charges, and gives any maximum of the density on a bond between two like atoms of a non-metal or metalloid to those atoms.", "Electrons between the atoms, as in an electride, count as an atom's unless the density has a maximum there."], "values": {"mean_charges_e": {"La": 1.35, "Ni": -0.8, "Si": -1.23}, "charges_of_unlike_sites_e": {"La1": 1.45, "La2": 1.3}, "mean_basin_volumes_Å3": {"La": 24.1, "Ni": 18.4, "Si": 26.3}}, "structure": {"cell": {"a": 4.203, "b": 4.391, "c": 17.53}, "sites": [["La", "2a", 0, 0, 0], ["La", "4j", 0.5, 0, 0.1793], ["Ni", "4i", 0, 0, 0.4306], ["Si", "4j", 0.5, 0, 0.368]], "relaxed_in": "r²SCAN", "starting_structure": "a guess, made by putting other elements into another crystal's structure, and relaxing or resizing it with learned potentials"}, "ground_state": {"method": "r²SCAN", "program": "our DFT code", "energy_above_hull_meV_per_atom": 48, "magnetic_order": "none"}, "run_times": {"this_property": ["Our DFT code, r²SCAN single point with Bader charges (7 atoms, 512 k-points): 56 s on 4 vCPUs (Intel Xeon)."]}}